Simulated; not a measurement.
{"formula": "Gd2SiAt2", "space_group": "P-3m1", "property": "effective masses", "method": {"name": "r²SCAN+rVV10 without spin–orbit coupling or phonons, as the bare bands' conductivity masses, averaged over each edge's carriers at 300 K", "program": "The DFT code and BoltzTraP2 26.3.1", "known_error": "We have no test on magnets, whose masses depend strongly on the functional."}, "notes": ["A carrier's mass is the harmonic mean over directions.", "The distance to the next band is the least at one k-point, among the states within 0.1 eV of the edge.", "The masses are averaged over magnetic domains.", "The moments are held in their order, which a real crystal may have lost at 300 K. Another order, even of nearly the same energy, can halve or double a heavy mass.", "The remaining notes are on the crystal's structure and ground state.", "Nearly all the compounds of At from which the hull is built are copies of like elements' compounds, so a missing competing phase is likelier than usual.", "Spin–orbit coupling, left out unless a result names it, is strong in At. In our r²SCAN tests it raised four astatides' formation energies by 0.2 eV per At atom, lowered KAtF₄'s by as much, and narrowed the astatides' gaps by up to 0.9 eV.", "With spin–orbit coupling a gap in r²SCAN+rVV10 is usually too narrow, so it needn't be nearer the real one than the gap without.", "r²SCAN+rVV10 can choose the wrong magnetic order, or give one to a crystal that really has none."], "caution": "Some of these results are doubtful; see the notes after them.", "values": {"electron_mass_mₑ": 0.39, "electron_masses_by_direction_mₑ": {"in the ab plane": 0.28, "along c": 1.8}, "electron_density_of_states_mass_mₑ": 1.3, "effective_density_of_conduction_states_at_300_K_per_cm3": 3.6e+19, "distance_to_the_next_conduction_band_of_its_spin_eV": 0.0, "hole_mass_mₑ": 1.0, "hole_masses_by_direction_mₑ": {"in the ab plane": 0.72, "along c": 6.0}, "hole_density_of_states_mass_mₑ": 1.6, "effective_density_of_valence_states_at_300_K_per_cm3": 4.9e+19, "distance_to_the_next_valence_band_of_its_spin_eV": 0.0}, "structure": {"cell": {"a": 4.275, "c": 10.904}, "sites": [["Gd", "2d", "1/3", "2/3", 0.1434], ["Si", "1a", 0, 0, 0], ["At", "2d", "1/3", "2/3", 0.6614]], "relaxed_in": "r²SCAN+rVV10", "starting_structure": "a guess, made by putting other elements into another crystal's structure, with its cell estimated from like compounds, by learned potentials and a fit to DFT's volumes"}, "ground_state": {"method": "r²SCAN+rVV10", "program": "dft", "energy_above_hull_meV_per_atom": 0, "magnetic_order": "antiferromagnetic"}, "notes_on_the_results": {"notes": ["Spin–orbit coupling, which is left out, takes much of r²SCAN+rVV10's gap, so the real masses may be far from these, and even several times lighter.", "The magnetic cell is twice as large as the crystal's primitive cell. That folds the bands, so the next band can be the same one, brought from another wavevector.", "The remaining notes are on the crystal's structure and ground state.", "In r²SCAN+rVV10, a gap as narrow as this crystal's is often half the real one, or less."]}, "run_times": {"this_property": ["r²SCAN+rVV10 single point with band energies, 7 runs (10 atoms, 288 k-points, spin-polarised): from 63 s (bands at 2 k-points) to 3.8 min (bands at 320 k-points) on 16 vCPUs, summing to 19 min.", "BoltzTraP2, band interpolation and Boltzmann transport (10 atoms, 10 bands, 790 irreducible k-points): 25 s on 4 vCPUs (AMD EPYC).", "Together these used 5.0 vCPU-hours."]}}